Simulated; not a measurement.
{"series": "Thermal ALD on Rh(211) from [RhCl(CO)2]2", "what_changes": "the co-reactant", "about": "These values are gathered from the members' own records, and the series may have further members that aren't given here. A pair of members is compared in the methods that have both. The methods disagree on it if two put it in opposite orders, each by more than any stated margin, and it's otherwise too close to tell if one is within that margin. Signs are counted likewise. A percentage is null where the mean size is within the margin. Agreement between methods doesn't show that they're right.", "quantities": [{"quantity": "the lowest temperature at which the film grows, limited or not, in K", "methods_and_checks": ["Our own mean-field simulations of thermal ALD on one face of the film, every 25 °C from 50 to 650 °C, with rate constants from plane-wave DFT: rev-vdW-DF2's structures and vibrations, and each functional's single points. The model has only the film's own surface and buries free carbon only where a quantity says so, so it can miss the decomposition that ends a real window. It assumes that by-products never return, so that an uphill cycle can run, that a dose of Si or B limits itself, and that just one layer of a compound film can react in a cycle, and mixes freely. It also assumes that H and a co-reactant's own species don't crowd the precursor's, though in DFT's layers they do. Many windows rest on that, so a note gives rev-vdW-DF2's value with shared crowding where it differs. Each cycle has its own list of steps, whose choice can change a carbon-bearing precursor's growth hundreds of times, and decide whether there is any. A full layer can jam, since a step's products need their whole size in it, which can give a false lack of growth. Growth counts as the film's where it's near its composition, the precursor doesn't go on depositing with its residues, and no one foreign solid stays favoured, with over one atom a nm² of its foreign elements on the face, through all the doses (in unlimited growth, the precursor's) of the last cycle, or of most of the last ones where they swing. One usually is after some dose, so a real film may be impure. Growth doesn't count as self-limited where a longer dose of the precursor, or of a co-reactant with Al or Zn, was found to raise the deposit steeply, to several layers. All four functionals put every checked deposition from a halide, a carbonyl or RuO4 too far uphill, by about half of its enthalpy's mean size, so a lack of growth, or etching, may be false even where they agree. This model missed our pass mark against published processes (70% of each outcome right, and temperatures within 50 K, better than guessing their median and 75% in order). So did an earlier version, whose cases guided its changes. It ran at its own doses, on flat faces, and is fitted to no case, but wasn't built blind to any. Growth counted, self-limited or not, at any temperature that the paper tried, unless one foreign solid stayed favoured. The figures are rev-vdW-DF2's. Its new cases are too few for a pass. Of 6 processes that grew the metal, it grew it in 3, but all of those are just old cases with one more dose. In 6 that grew an oxide or a nitride, it grew no metal, but nothing else either. For 7 precursors, its temperatures of decomposition were a mean 219 K from the published ones (42% of the absolute temperature; +162 K with its sign), or 120 K (23%; +40 K) if their carbon can become graphite, against 85 K for guessing their median. Many of the published ones are only upper bounds, and one is disputed. On the old cases, which are no test of the changes, it grew the metal in 19 of the 24 that did (RPBE in 4, and rev-vdW-DF2 in 2 if every adsorbate crowds every other), and wrongly in 3 of the 11 that didn't. It was off by 78 K (16%; +58 K) in 18 lowest reported temperatures of growth, against 47 K for guessing, and by 267 K (50%; +255 K) in 8 of decomposition, or 126 K (24%; +37 K) with graphite, against 86 K. Temperatures outside 50 to 650 °C count as those ends, and without graphite 9 of the 15 precursors didn't decompose below 650 °C. Most of the processes that grew the metal burn the ligands of Ru, Rh or Ir, and none confirms the model's growth from a chloride, or of a silicide or an aluminide. The model also missed our pass mark on published processes for Co, Cu, Ni, Pt, W and four nitrides, with no silicide or aluminide among them. They were listed beforehand, but the model was then changed after runs on closely related cycles, and a few weren't calculated. In rev-vdW-DF2 it grew the metal in 13 of 15 that did (7 if every adsorbate crowds every other, and 4 in RPBE), though two of those were only a Cu precursor's own decomposition. The count stayed at 13 until more of nitrogen's steps were added, which made it 14, but that came after these results had been seen, so the gain is no test. It grew the metal in just 2 of 12 more that had been set aside as poorer tests. It grew a conducting nitride in 2 of 10 that did, and only from 450 °C. Of 28 that gave an oxide, another nitride or nothing, it wrongly grew the conductor in 11 (4 with that crowding), and nothing in 14. With O₂ or O₃ as the only co-reactant, all 12 processes of Co, Cu, Ni and W really gave oxides, but it gave the metal in 7. It was off by a mean 122 K (23% of the absolute temperature; +89 K with its sign) in 11 lowest reported temperatures of growth, most of all on the nitrides, against 79 K for guessing their median. In 11 temperatures of decomposition, many only bounds and none on Cu or Ni, it was off by 264 K (51%; +264 K), or 135 K (26%; +84 K) with graphite, against 66 K. Those figures count as 650 °C the 2 that didn't grow below that, and the 7 that didn't decompose (1 with graphite)."], "members": [{"member": "Al(CH3)3", "note": "None up to 923 K in rev-vdW-DF2, r²SCAN+rVV10, optB88-vdW and RPBE. With shared crowding, 448 K. The cycles already deposit from 448 K in rev-vdW-DF2 (solid C), 523 K in r²SCAN+rVV10 (solid C), 448 K in optB88-vdW (solid C) and 473 K in RPBE (solid C), and only the favouring of that solid keeps this from counting. How much of it would form wasn't calculated. In the model all sites are alike, and each fragment and top has the best place that was found, so on this face every site can act as the step's edge, and the terraces have no paths of their own. The precursor's carbon has no sink in the model's main runs, so any that stays shuts the face, and limits the growth by assumption. A lack of deposition by the precursor alone, or a window's upper end, is therefore no sign that it's stable. That rate is an upper bound, and the pressure can be several powers of ten off, so any etching, onset or end of growth there is unsure. Such swings need the model's uniform layer, and may not be real. Near or below the simulated amounts of C*, DFT's layers rebuild the face or react, so their saturation is unsure, and a real face may go on reacting."}, {"member": "B2H6", "note": "With shared crowding, none. The cycles already deposit from 323 K in rev-vdW-DF2 (solid Rh5B4), 348 K in r²SCAN+rVV10 (solid RhB), 323 K in optB88-vdW (solid Rh5B4) and 323 K in RPBE (solid Rh5B4), and only the favouring of that solid keeps this from counting. How much of it would form wasn't calculated. In the model all sites are alike, and each fragment and top has the best place that was found, so on this face every site can act as the step's edge, and the terraces have no paths of their own. The precursor's carbon has no sink in the model's main runs, so any that stays shuts the face, and limits the growth by assumption. A lack of deposition by the precursor alone, or a window's upper end, is therefore no sign that it's stable. RhCl3 (which is assumed to be as volatile as RhI3) leaves as fast as its vapour pressure in the model allows at 475 to 575 °C in rev-vdW-DF2; 550 to 650 °C in r²SCAN+rVV10; 525 to 650 °C in optB88-vdW. That rate is an upper bound, and the pressure can be several powers of ten off, so any etching, onset or end of growth there is unsure. It may be saturated, since one layer of Si or B can reduce about 70. Near or below the simulated amounts of B*, DFT's layers rebuild the face or react, so their saturation is unsure, and a real face may go on reacting.", "rev-vdW-DF2": 373.0, "r²SCAN+rVV10": 423.0, "optB88-vdW": 348.0, "RPBE": 373.0}, {"member": "CH3OH", "note": "In the model all sites are alike, and each fragment and top has the best place that was found, so on this face every site can act as the step's edge, and the terraces have no paths of their own. The precursor's carbon has no sink in the model's main runs, so any that stays shuts the face, and limits the growth by assumption. A lack of deposition by the precursor alone, or a window's upper end, is therefore no sign that it's stable. RhCl3 (which is assumed to be as volatile as RhI3) leaves as fast as its vapour pressure in the model allows at 475 to 575 °C in rev-vdW-DF2; 550 to 650 °C in r²SCAN+rVV10; 525 to 650 °C in optB88-vdW. That rate is an upper bound, and the pressure can be several powers of ten off, so any etching, onset or end of growth there is unsure.", "rev-vdW-DF2": 448.0, "r²SCAN+rVV10": 498.0, "optB88-vdW": 473.0, "RPBE": 423.0}, {"member": "H2", "note": "Perhaps lower in rev-vdW-DF2, optB88-vdW and RPBE. In the model all sites are alike, and each fragment and top has the best place that was found, so on this face every site can act as the step's edge, and the terraces have no paths of their own. The precursor's carbon has no sink in the model's main runs, so any that stays shuts the face, and limits the growth by assumption. A lack of deposition by the precursor alone, or a window's upper end, is therefore no sign that it's stable. RhCl3 (which is assumed to be as volatile as RhI3) leaves as fast as its vapour pressure in the model allows at 475 to 575 °C in rev-vdW-DF2; 550 to 650 °C in r²SCAN+rVV10; 525 to 650 °C in optB88-vdW. That rate is an upper bound, and the pressure can be several powers of ten off, so any etching, onset or end of growth there is unsure.", "rev-vdW-DF2": 323.0, "r²SCAN+rVV10": 348.0, "optB88-vdW": 323.0, "RPBE": 323.0}, {"member": "H2O", "note": "With shared crowding, 448 K. In the model all sites are alike, and each fragment and top has the best place that was found, so on this face every site can act as the step's edge, and the terraces have no paths of their own. The precursor's carbon has no sink in the model's main runs, so any that stays shuts the face, and limits the growth by assumption. A lack of deposition by the precursor alone, or a window's upper end, is therefore no sign that it's stable. RhCl3 (which is assumed to be as volatile as RhI3) leaves as fast as its vapour pressure in the model allows at 475 to 575 °C in rev-vdW-DF2; 550 to 650 °C in r²SCAN+rVV10; 525 to 650 °C in optB88-vdW. That rate is an upper bound, and the pressure can be several powers of ten off, so any etching, onset or end of growth there is unsure.", "rev-vdW-DF2": 423.0, "r²SCAN+rVV10": 448.0, "optB88-vdW": 448.0, "RPBE": 423.0}, {"member": "HCOOH", "note": "Perhaps lower in rev-vdW-DF2. With shared crowding, 448 K. In the model all sites are alike, and each fragment and top has the best place that was found, so on this face every site can act as the step's edge, and the terraces have no paths of their own. The precursor's carbon has no sink in the model's main runs, so any that stays shuts the face, and limits the growth by assumption. A lack of deposition by the precursor alone, or a window's upper end, is therefore no sign that it's stable. RhCl3 (which is assumed to be as volatile as RhI3) leaves as fast as its vapour pressure in the model allows at 475 to 575 °C in rev-vdW-DF2; 550 to 650 °C in r²SCAN+rVV10; 525 to 650 °C in optB88-vdW. That rate is an upper bound, and the pressure can be several powers of ten off, so any etching, onset or end of growth there is unsure. Only thresholds tell the two apart, so it may still rise in step with the dose.", "rev-vdW-DF2": 323.0, "r²SCAN+rVV10": 348.0, "optB88-vdW": 473.0, "RPBE": 423.0}, {"member": "N2H4", "note": "Perhaps lower in rev-vdW-DF2, optB88-vdW and RPBE. In the model all sites are alike, and each fragment and top has the best place that was found, so on this face every site can act as the step's edge, and the terraces have no paths of their own. The precursor's carbon has no sink in the model's main runs, so any that stays shuts the face, and limits the growth by assumption. A lack of deposition by the precursor alone, or a window's upper end, is therefore no sign that it's stable. RhCl3 (which is assumed to be as volatile as RhI3) leaves as fast as its vapour pressure in the model allows at 475 to 575 °C in rev-vdW-DF2; 550 to 650 °C in r²SCAN+rVV10; 525 to 650 °C in optB88-vdW. That rate is an upper bound, and the pressure can be several powers of ten off, so any etching, onset or end of growth there is unsure.", "rev-vdW-DF2": 323.0, "r²SCAN+rVV10": 348.0, "optB88-vdW": 323.0, "RPBE": 323.0}, {"member": "NH3", "note": "Perhaps lower in rev-vdW-DF2 and optB88-vdW. With shared crowding, 448 K. In the model all sites are alike, and each fragment and top has the best place that was found, so on this face every site can act as the step's edge, and the terraces have no paths of their own. The precursor's carbon has no sink in the model's main runs, so any that stays shuts the face, and limits the growth by assumption. A lack of deposition by the precursor alone, or a window's upper end, is therefore no sign that it's stable. RhCl3 (which is assumed to be as volatile as RhI3) leaves as fast as its vapour pressure in the model allows at 475 to 575 °C in rev-vdW-DF2; 550 to 650 °C in r²SCAN+rVV10; 525 to 650 °C in optB88-vdW. That rate is an upper bound, and the pressure can be several powers of ten off, so any etching, onset or end of growth there is unsure.", "rev-vdW-DF2": 323.0, "r²SCAN+rVV10": 348.0, "optB88-vdW": 323.0, "RPBE": 398.0}, {"member": "O2", "note": "At 300 °C rev-vdW-DF2 favours solid RhO2 after O2, by 0.44 eV an atom. The model keeps such atoms on top, for another dose to remove, so a real film may be less pure, or that solid. In the model all sites are alike, and each fragment and top has the best place that was found, so on this face every site can act as the step's edge, and the terraces have no paths of their own. The precursor's carbon has no sink in the model's main runs, so any that stays shuts the face, and limits the growth by assumption. A lack of deposition by the precursor alone, or a window's upper end, is therefore no sign that it's stable. RhCl3 (which is assumed to be as volatile as RhI3) or RhO2 leaves as fast as its vapour pressure in the model allows at 475 to 575 °C in rev-vdW-DF2; 550 to 650 °C in r²SCAN+rVV10; 525 to 650 °C in optB88-vdW; 350 to 425 °C in RPBE. That rate is an upper bound, and the pressure can be several powers of ten off, so any etching, onset or end of growth there is unsure. At 125 °C in RPBE the face grows under a layer of RhCl3*, whose volatility is assumed and whose size is rough, so that growth may be false. In rev-vdW-DF2 at 325 to 650 °C the cycles leave over 1.5 units of adsorbed oxide on each nm². It's crowded by its footprint, a rough rule on which the growth can depend strongly. Near or below the simulated amounts of O*, DFT's layers rebuild the face or react, so their saturation is unsure, and a real face may go on reacting.", "rev-vdW-DF2": 573.0, "r²SCAN+rVV10": 548.0, "optB88-vdW": 598.0, "RPBE": 398.0}, {"member": "O2 and then H2", "note": "Perhaps lower in rev-vdW-DF2, r²SCAN+rVV10, optB88-vdW and RPBE. In the model all sites are alike, and each fragment and top has the best place that was found, so on this face every site can act as the step's edge, and the terraces have no paths of their own. The precursor's carbon has no sink in the model's main runs, so any that stays shuts the face, and limits the growth by assumption. A lack of deposition by the precursor alone, or a window's upper end, is therefore no sign that it's stable. RhCl3 (which is assumed to be as volatile as RhI3) or RhO2 leaves as fast as its vapour pressure in the model allows at 475 to 575 °C in rev-vdW-DF2; 550 to 650 °C in r²SCAN+rVV10; 525 to 650 °C in optB88-vdW; 75 and 350 to 425 °C in RPBE. That rate is an upper bound, and the pressure can be several powers of ten off, so any etching, onset or end of growth there is unsure.", "rev-vdW-DF2": 323.0, "r²SCAN+rVV10": 323.0, "optB88-vdW": 323.0, "RPBE": 323.0}, {"member": "O3", "note": "The cycles already deposit from 498 K in optB88-vdW (solid RhO2), and only the favouring of that solid keeps this from counting. How much of it would form wasn't calculated. The model keeps such atoms on top, for another dose to remove, so a real film may be less pure, or that solid. In the model all sites are alike, and each fragment and top has the best place that was found, so on this face every site can act as the step's edge, and the terraces have no paths of their own. The precursor's carbon has no sink in the model's main runs, so any that stays shuts the face, and limits the growth by assumption. A lack of deposition by the precursor alone, or a window's upper end, is therefore no sign that it's stable. RhCl3 (which is assumed to be as volatile as RhI3) or RhO2 leaves as fast as its vapour pressure in the model allows at 475 to 575 °C in rev-vdW-DF2; 550 to 650 °C in r²SCAN+rVV10; 525 to 650 °C in optB88-vdW; 375 to 650 °C in RPBE. That rate is an upper bound, and the pressure can be several powers of ten off, so any etching, onset or end of growth there is unsure. It's crowded by its footprint, a rough rule on which the growth can depend strongly. Near or below the simulated amounts of O*, DFT's layers rebuild the face or react, so their saturation is unsure, and a real face may go on reacting.", "rev-vdW-DF2": 473.0, "r²SCAN+rVV10": 473.0, "optB88-vdW": 598.0, "RPBE": 598.0}, {"member": "O3 and then H2", "note": "Perhaps lower in rev-vdW-DF2, r²SCAN+rVV10, optB88-vdW and RPBE. With shared crowding, 423 K. At 125 °C rev-vdW-DF2 favours solid RhO2 after O3, by 1.27 eV an atom. The model keeps such atoms on top, for another dose to remove, so a real film may be less pure, or that solid. In the model all sites are alike, and each fragment and top has the best place that was found, so on this face every site can act as the step's edge, and the terraces have no paths of their own. The precursor's carbon has no sink in the model's main runs, so any that stays shuts the face, and limits the growth by assumption. A lack of deposition by the precursor alone, or a window's upper end, is therefore no sign that it's stable. That rate is an upper bound, and the pressure can be several powers of ten off, so any etching, onset or end of growth there is unsure.", "rev-vdW-DF2": 323.0, "r²SCAN+rVV10": 323.0, "optB88-vdW": 323.0, "RPBE": 323.0}, {"member": "Si2H6", "note": "With shared crowding, none. The cycles already deposit from 323 K in rev-vdW-DF2 (solid RhSi), 373 K in r²SCAN+rVV10 (solid RhSi), 323 K in optB88-vdW (solid RhSi) and 348 K in RPBE (solid RhSi), and only the favouring of that solid keeps this from counting. How much of it would form wasn't calculated. In the model all sites are alike, and each fragment and top has the best place that was found, so on this face every site can act as the step's edge, and the terraces have no paths of their own. The precursor's carbon has no sink in the model's main runs, so any that stays shuts the face, and limits the growth by assumption. A lack of deposition by the precursor alone, or a window's upper end, is therefore no sign that it's stable. RhCl3 (which is assumed to be as volatile as RhI3) leaves as fast as its vapour pressure in the model allows at 475 to 575 °C in rev-vdW-DF2; 550 to 650 °C in r²SCAN+rVV10; 525 to 650 °C in optB88-vdW. That rate is an upper bound, and the pressure can be several powers of ten off, so any etching, onset or end of growth there is unsure. It may be saturated, since one layer of Si or B can reduce about 70. Such swings need the model's uniform layer, and may not be real. Near or below the simulated amounts of Si*, DFT's layers rebuild the face or react, so their saturation is unsure, and a real face may go on reacting.", "rev-vdW-DF2": 473.0, "r²SCAN+rVV10": 523.0, "optB88-vdW": 448.0, "RPBE": 398.0}, {"member": "SiH4", "note": "With shared crowding, none. The cycles already deposit from 373 K in rev-vdW-DF2 (solid Rh3Si4), 423 K in r²SCAN+rVV10 (solid Si), 348 K in optB88-vdW (solid Si) and 398 K in RPBE (solid RhSi), and only the favouring of that solid keeps this from counting. How much of it would form wasn't calculated. In the model all sites are alike, and each fragment and top has the best place that was found, so on this face every site can act as the step's edge, and the terraces have no paths of their own. The precursor's carbon has no sink in the model's main runs, so any that stays shuts the face, and limits the growth by assumption. A lack of deposition by the precursor alone, or a window's upper end, is therefore no sign that it's stable. RhCl3 (which is assumed to be as volatile as RhI3) leaves as fast as its vapour pressure in the model allows at 475 to 575 °C in rev-vdW-DF2; 550 to 650 °C in r²SCAN+rVV10; 525 to 650 °C in optB88-vdW. That rate is an upper bound, and the pressure can be several powers of ten off, so any etching, onset or end of growth there is unsure. It may be saturated, since one layer of Si or B can reduce about 70. Such swings need the model's uniform layer, and may not be real. Near or below the simulated amounts of Si*, DFT's layers rebuild the face or react, so their saturation is unsure, and a real face may go on reacting.", "rev-vdW-DF2": 473.0, "r²SCAN+rVV10": 523.0, "optB88-vdW": 448.0, "RPBE": 448.0}], "agreement": {"all methods but RPBE": {"on_each_member's_sign": {"agree": 13, "disagree": 0}, "on_each_pair's_order": {"agree": 39, "disagree": 3, "too_close_to_tell": 36}}, "all methods": {"on_each_member's_sign": {"agree": 13, "disagree": 0}, "on_each_pair's_order": {"agree": 30, "disagree": 5, "too_close_to_tell": 43}}, "r²SCAN+rVV10 against rev-vdW-DF2": {"on_each_member's_sign": {"agree": 13, "disagree": 0}, "on_each_pair's_order": {"agree": 52, "disagree": 0, "too_close_to_tell": 26}, "mean_difference": 23.1, "mean_absolute_difference_as_percent_of_the_mean_size": 6.8, "mean_absolute_difference_in_changes_between_members_as_percent_of_their_mean_size": 28.8}, "optB88-vdW against rev-vdW-DF2": {"on_each_member's_sign": {"agree": 13, "disagree": 0}, "on_each_pair's_order": {"agree": 43, "disagree": 1, "too_close_to_tell": 34}, "mean_difference": 21.2, "mean_absolute_difference_as_percent_of_the_mean_size": 8.2, "mean_absolute_difference_in_changes_between_members_as_percent_of_their_mean_size": 58.2}, "RPBE against rev-vdW-DF2": {"on_each_member's_sign": {"agree": 13, "disagree": 0}, "on_each_pair's_order": {"agree": 36, "disagree": 3, "too_close_to_tell": 39}, "mean_difference": 0.0, "mean_absolute_difference_as_percent_of_the_mean_size": 11.6, "mean_absolute_difference_in_changes_between_members_as_percent_of_their_mean_size": 86.3}}}, {"quantity": "the width of the film's window of self-limited growth up to 400 °C, in K (25 for each temperature in it)", "methods_and_checks": ["Our own mean-field simulations of thermal ALD on one face of the film, every 25 °C from 50 to 650 °C, with rate constants from plane-wave DFT: rev-vdW-DF2's structures and vibrations, and each functional's single points. The model has only the film's own surface and buries free carbon only where a quantity says so, so it can miss the decomposition that ends a real window. It assumes that by-products never return, so that an uphill cycle can run, that a dose of Si or B limits itself, and that just one layer of a compound film can react in a cycle, and mixes freely. It also assumes that H and a co-reactant's own species don't crowd the precursor's, though in DFT's layers they do. Many windows rest on that, so a note gives rev-vdW-DF2's value with shared crowding where it differs. Each cycle has its own list of steps, whose choice can change a carbon-bearing precursor's growth hundreds of times, and decide whether there is any. A full layer can jam, since a step's products need their whole size in it, which can give a false lack of growth. Growth counts as the film's where it's near its composition, the precursor doesn't go on depositing with its residues, and no one foreign solid stays favoured, with over one atom a nm² of its foreign elements on the face, through all the doses (in unlimited growth, the precursor's) of the last cycle, or of most of the last ones where they swing. One usually is after some dose, so a real film may be impure. Growth doesn't count as self-limited where a longer dose of the precursor, or of a co-reactant with Al or Zn, was found to raise the deposit steeply, to several layers. All four functionals put every checked deposition from a halide, a carbonyl or RuO4 too far uphill, by about half of its enthalpy's mean size, so a lack of growth, or etching, may be false even where they agree. This model missed our pass mark against published processes (70% of each outcome right, and temperatures within 50 K, better than guessing their median and 75% in order). So did an earlier version, whose cases guided its changes. It ran at its own doses, on flat faces, and is fitted to no case, but wasn't built blind to any. Growth counted, self-limited or not, at any temperature that the paper tried, unless one foreign solid stayed favoured. The figures are rev-vdW-DF2's. Its new cases are too few for a pass. Of 6 processes that grew the metal, it grew it in 3, but all of those are just old cases with one more dose. In 6 that grew an oxide or a nitride, it grew no metal, but nothing else either. For 7 precursors, its temperatures of decomposition were a mean 219 K from the published ones (42% of the absolute temperature; +162 K with its sign), or 120 K (23%; +40 K) if their carbon can become graphite, against 85 K for guessing their median. Many of the published ones are only upper bounds, and one is disputed. On the old cases, which are no test of the changes, it grew the metal in 19 of the 24 that did (RPBE in 4, and rev-vdW-DF2 in 2 if every adsorbate crowds every other), and wrongly in 3 of the 11 that didn't. It was off by 78 K (16%; +58 K) in 18 lowest reported temperatures of growth, against 47 K for guessing, and by 267 K (50%; +255 K) in 8 of decomposition, or 126 K (24%; +37 K) with graphite, against 86 K. Temperatures outside 50 to 650 °C count as those ends, and without graphite 9 of the 15 precursors didn't decompose below 650 °C. Most of the processes that grew the metal burn the ligands of Ru, Rh or Ir, and none confirms the model's growth from a chloride, or of a silicide or an aluminide. The model also missed our pass mark on published processes for Co, Cu, Ni, Pt, W and four nitrides, with no silicide or aluminide among them. They were listed beforehand, but the model was then changed after runs on closely related cycles, and a few weren't calculated. In rev-vdW-DF2 it grew the metal in 13 of 15 that did (7 if every adsorbate crowds every other, and 4 in RPBE), though two of those were only a Cu precursor's own decomposition. The count stayed at 13 until more of nitrogen's steps were added, which made it 14, but that came after these results had been seen, so the gain is no test. It grew the metal in just 2 of 12 more that had been set aside as poorer tests. It grew a conducting nitride in 2 of 10 that did, and only from 450 °C. Of 28 that gave an oxide, another nitride or nothing, it wrongly grew the conductor in 11 (4 with that crowding), and nothing in 14. With O₂ or O₃ as the only co-reactant, all 12 processes of Co, Cu, Ni and W really gave oxides, but it gave the metal in 7. It was off by a mean 122 K (23% of the absolute temperature; +89 K with its sign) in 11 lowest reported temperatures of growth, most of all on the nitrides, against 79 K for guessing their median. In 11 temperatures of decomposition, many only bounds and none on Cu or Ni, it was off by 264 K (51%; +264 K), or 135 K (26%; +84 K) with graphite, against 66 K. Those figures count as 650 °C the 2 that didn't grow below that, and the 7 that didn't decompose (1 with graphite)."], "members": [{"member": "Al(CH3)3", "note": "In the model all sites are alike, and each fragment and top has the best place that was found, so on this face every site can act as the step's edge, and the terraces have no paths of their own. The precursor's carbon has no sink in the model's main runs, so any that stays shuts the face, and limits the growth by assumption. A lack of deposition by the precursor alone, or a window's upper end, is therefore no sign that it's stable. That rate is an upper bound, and the pressure can be several powers of ten off, so any etching, onset or end of growth there is unsure. Such swings need the model's uniform layer, and may not be real. Near or below the simulated amounts of C*, DFT's layers rebuild the face or react, so their saturation is unsure, and a real face may go on reacting.", "rev-vdW-DF2": 0.0, "r²SCAN+rVV10": 0.0, "optB88-vdW": 0.0, "RPBE": 0.0}, {"member": "B2H6", "note": "In the model all sites are alike, and each fragment and top has the best place that was found, so on this face every site can act as the step's edge, and the terraces have no paths of their own. The precursor's carbon has no sink in the model's main runs, so any that stays shuts the face, and limits the growth by assumption. A lack of deposition by the precursor alone, or a window's upper end, is therefore no sign that it's stable. RhCl3 (which is assumed to be as volatile as RhI3) leaves as fast as its vapour pressure in the model allows at 475 to 575 °C in rev-vdW-DF2; 550 to 650 °C in r²SCAN+rVV10; 525 to 650 °C in optB88-vdW. That rate is an upper bound, and the pressure can be several powers of ten off, so any etching, onset or end of growth there is unsure. It may be saturated, since one layer of Si or B can reduce about 70. Near or below the simulated amounts of B*, DFT's layers rebuild the face or react, so their saturation is unsure, and a real face may go on reacting.", "rev-vdW-DF2": 0.0, "r²SCAN+rVV10": 0.0, "optB88-vdW": 0.0, "RPBE": 0.0}, {"member": "CH3OH", "note": "In the model all sites are alike, and each fragment and top has the best place that was found, so on this face every site can act as the step's edge, and the terraces have no paths of their own. The precursor's carbon has no sink in the model's main runs, so any that stays shuts the face, and limits the growth by assumption. A lack of deposition by the precursor alone, or a window's upper end, is therefore no sign that it's stable. RhCl3 (which is assumed to be as volatile as RhI3) leaves as fast as its vapour pressure in the model allows at 475 to 575 °C in rev-vdW-DF2; 550 to 650 °C in r²SCAN+rVV10; 525 to 650 °C in optB88-vdW. That rate is an upper bound, and the pressure can be several powers of ten off, so any etching, onset or end of growth there is unsure.", "rev-vdW-DF2": 0.0, "r²SCAN+rVV10": 0.0, "optB88-vdW": 0.0, "RPBE": 0.0}, {"member": "H2", "note": "In the model all sites are alike, and each fragment and top has the best place that was found, so on this face every site can act as the step's edge, and the terraces have no paths of their own. The precursor's carbon has no sink in the model's main runs, so any that stays shuts the face, and limits the growth by assumption. A lack of deposition by the precursor alone, or a window's upper end, is therefore no sign that it's stable. RhCl3 (which is assumed to be as volatile as RhI3) leaves as fast as its vapour pressure in the model allows at 475 to 575 °C in rev-vdW-DF2; 550 to 650 °C in r²SCAN+rVV10; 525 to 650 °C in optB88-vdW. That rate is an upper bound, and the pressure can be several powers of ten off, so any etching, onset or end of growth there is unsure."}, {"member": "H2O", "note": "With shared crowding, 0 K. In the model all sites are alike, and each fragment and top has the best place that was found, so on this face every site can act as the step's edge, and the terraces have no paths of their own. The precursor's carbon has no sink in the model's main runs, so any that stays shuts the face, and limits the growth by assumption. A lack of deposition by the precursor alone, or a window's upper end, is therefore no sign that it's stable. RhCl3 (which is assumed to be as volatile as RhI3) leaves as fast as its vapour pressure in the model allows at 475 to 575 °C in rev-vdW-DF2; 550 to 650 °C in r²SCAN+rVV10; 525 to 650 °C in optB88-vdW. That rate is an upper bound, and the pressure can be several powers of ten off, so any etching, onset or end of growth there is unsure.", "RPBE": 0.0}, {"member": "HCOOH", "note": "With shared crowding, 0 K. In the model all sites are alike, and each fragment and top has the best place that was found, so on this face every site can act as the step's edge, and the terraces have no paths of their own. The precursor's carbon has no sink in the model's main runs, so any that stays shuts the face, and limits the growth by assumption. A lack of deposition by the precursor alone, or a window's upper end, is therefore no sign that it's stable. RhCl3 (which is assumed to be as volatile as RhI3) leaves as fast as its vapour pressure in the model allows at 475 to 575 °C in rev-vdW-DF2; 550 to 650 °C in r²SCAN+rVV10; 525 to 650 °C in optB88-vdW. That rate is an upper bound, and the pressure can be several powers of ten off, so any etching, onset or end of growth there is unsure. Only thresholds tell the two apart, so it may still rise in step with the dose.", "RPBE": 0.0}, {"member": "N2H4", "note": "With shared crowding, 75 K. In the model all sites are alike, and each fragment and top has the best place that was found, so on this face every site can act as the step's edge, and the terraces have no paths of their own. The precursor's carbon has no sink in the model's main runs, so any that stays shuts the face, and limits the growth by assumption. A lack of deposition by the precursor alone, or a window's upper end, is therefore no sign that it's stable. RhCl3 (which is assumed to be as volatile as RhI3) leaves as fast as its vapour pressure in the model allows at 475 to 575 °C in rev-vdW-DF2; 550 to 650 °C in r²SCAN+rVV10; 525 to 650 °C in optB88-vdW. That rate is an upper bound, and the pressure can be several powers of ten off, so any etching, onset or end of growth there is unsure."}, {"member": "NH3", "note": "With shared crowding, 0 K. In the model all sites are alike, and each fragment and top has the best place that was found, so on this face every site can act as the step's edge, and the terraces have no paths of their own. The precursor's carbon has no sink in the model's main runs, so any that stays shuts the face, and limits the growth by assumption. A lack of deposition by the precursor alone, or a window's upper end, is therefore no sign that it's stable. RhCl3 (which is assumed to be as volatile as RhI3) leaves as fast as its vapour pressure in the model allows at 475 to 575 °C in rev-vdW-DF2; 550 to 650 °C in r²SCAN+rVV10; 525 to 650 °C in optB88-vdW. That rate is an upper bound, and the pressure can be several powers of ten off, so any etching, onset or end of growth there is unsure.", "RPBE": 0.0}, {"member": "O2", "note": "In the model all sites are alike, and each fragment and top has the best place that was found, so on this face every site can act as the step's edge, and the terraces have no paths of their own. The precursor's carbon has no sink in the model's main runs, so any that stays shuts the face, and limits the growth by assumption. A lack of deposition by the precursor alone, or a window's upper end, is therefore no sign that it's stable. RhCl3 (which is assumed to be as volatile as RhI3) or RhO2 leaves as fast as its vapour pressure in the model allows at 475 to 575 °C in rev-vdW-DF2; 550 to 650 °C in r²SCAN+rVV10; 525 to 650 °C in optB88-vdW; 350 to 425 °C in RPBE. That rate is an upper bound, and the pressure can be several powers of ten off, so any etching, onset or end of growth there is unsure. At 125 °C in RPBE the face grows under a layer of RhCl3*, whose volatility is assumed and whose size is rough, so that growth may be false. In rev-vdW-DF2 at 325 to 650 °C the cycles leave over 1.5 units of adsorbed oxide on each nm². It's crowded by its footprint, a rough rule on which the growth can depend strongly. Near or below the simulated amounts of O*, DFT's layers rebuild the face or react, so their saturation is unsure, and a real face may go on reacting.", "rev-vdW-DF2": 0.0, "r²SCAN+rVV10": 0.0, "optB88-vdW": 0.0}, {"member": "O2 and then H2", "note": "In the model all sites are alike, and each fragment and top has the best place that was found, so on this face every site can act as the step's edge, and the terraces have no paths of their own. The precursor's carbon has no sink in the model's main runs, so any that stays shuts the face, and limits the growth by assumption. A lack of deposition by the precursor alone, or a window's upper end, is therefore no sign that it's stable. RhCl3 (which is assumed to be as volatile as RhI3) or RhO2 leaves as fast as its vapour pressure in the model allows at 475 to 575 °C in rev-vdW-DF2; 550 to 650 °C in r²SCAN+rVV10; 525 to 650 °C in optB88-vdW; 75 and 350 to 425 °C in RPBE. That rate is an upper bound, and the pressure can be several powers of ten off, so any etching, onset or end of growth there is unsure."}, {"member": "O3", "note": "The model keeps such atoms on top, for another dose to remove, so a real film may be less pure, or that solid. In the model all sites are alike, and each fragment and top has the best place that was found, so on this face every site can act as the step's edge, and the terraces have no paths of their own. The precursor's carbon has no sink in the model's main runs, so any that stays shuts the face, and limits the growth by assumption. A lack of deposition by the precursor alone, or a window's upper end, is therefore no sign that it's stable. RhCl3 (which is assumed to be as volatile as RhI3) or RhO2 leaves as fast as its vapour pressure in the model allows at 475 to 575 °C in rev-vdW-DF2; 550 to 650 °C in r²SCAN+rVV10; 525 to 650 °C in optB88-vdW; 375 to 650 °C in RPBE. That rate is an upper bound, and the pressure can be several powers of ten off, so any etching, onset or end of growth there is unsure. It's crowded by its footprint, a rough rule on which the growth can depend strongly. Near or below the simulated amounts of O*, DFT's layers rebuild the face or react, so their saturation is unsure, and a real face may go on reacting.", "optB88-vdW": 0.0, "RPBE": 0.0}, {"member": "O3 and then H2", "note": "With shared crowding, 75 K. At 125 °C rev-vdW-DF2 favours solid RhO2 after O3, by 1.27 eV an atom. The model keeps such atoms on top, for another dose to remove, so a real film may be less pure, or that solid. In the model all sites are alike, and each fragment and top has the best place that was found, so on this face every site can act as the step's edge, and the terraces have no paths of their own. The precursor's carbon has no sink in the model's main runs, so any that stays shuts the face, and limits the growth by assumption. A lack of deposition by the precursor alone, or a window's upper end, is therefore no sign that it's stable. That rate is an upper bound, and the pressure can be several powers of ten off, so any etching, onset or end of growth there is unsure."}, {"member": "Si2H6", "note": "In the model all sites are alike, and each fragment and top has the best place that was found, so on this face every site can act as the step's edge, and the terraces have no paths of their own. The precursor's carbon has no sink in the model's main runs, so any that stays shuts the face, and limits the growth by assumption. A lack of deposition by the precursor alone, or a window's upper end, is therefore no sign that it's stable. RhCl3 (which is assumed to be as volatile as RhI3) leaves as fast as its vapour pressure in the model allows at 475 to 575 °C in rev-vdW-DF2; 550 to 650 °C in r²SCAN+rVV10; 525 to 650 °C in optB88-vdW. That rate is an upper bound, and the pressure can be several powers of ten off, so any etching, onset or end of growth there is unsure. It may be saturated, since one layer of Si or B can reduce about 70. Such swings need the model's uniform layer, and may not be real. Near or below the simulated amounts of Si*, DFT's layers rebuild the face or react, so their saturation is unsure, and a real face may go on reacting.", "rev-vdW-DF2": 0.0, "r²SCAN+rVV10": 0.0, "optB88-vdW": 0.0, "RPBE": 0.0}, {"member": "SiH4", "note": "In the model all sites are alike, and each fragment and top has the best place that was found, so on this face every site can act as the step's edge, and the terraces have no paths of their own. The precursor's carbon has no sink in the model's main runs, so any that stays shuts the face, and limits the growth by assumption. A lack of deposition by the precursor alone, or a window's upper end, is therefore no sign that it's stable. RhCl3 (which is assumed to be as volatile as RhI3) leaves as fast as its vapour pressure in the model allows at 475 to 575 °C in rev-vdW-DF2; 550 to 650 °C in r²SCAN+rVV10; 525 to 650 °C in optB88-vdW. That rate is an upper bound, and the pressure can be several powers of ten off, so any etching, onset or end of growth there is unsure. It may be saturated, since one layer of Si or B can reduce about 70. Such swings need the model's uniform layer, and may not be real. Near or below the simulated amounts of Si*, DFT's layers rebuild the face or react, so their saturation is unsure, and a real face may go on reacting.", "rev-vdW-DF2": 0.0, "r²SCAN+rVV10": 0.0, "optB88-vdW": 0.0, "RPBE": 0.0}]}]}